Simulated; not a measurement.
{"reaction": "Ir(EtCp)(cod) + CH3 → Ir(cyclo[C(CH2CH2)CHCHCHCH])(cod) + CH4", "what": "Abstraction in the gas: CH3 takes H from C.", "abbreviations": {"EtCp": "ethylcyclopentadienyl, C7H9", "cod": "1,5-cyclooctadiene, C8H12"}, "about": "One reaction of two uncharged molecules in the gas. The first is a precursor for atomic layer or chemical vapour deposition, a fragment of one or the product of its earlier exchanges, and the other a co-reactant, etchant, by-product or radical that it may meet. Such reactions run where doses overlap, and are only analogues of those on a surface. The reaction was listed by rule, so the same pair may react faster in another way, and its molecules may never have been made. Each is taken as a monomer, though some, such as BH3 and many of Al's, dimerise. Formulas show which atoms are joined, and no multiple bonds.", "method": {"program": "PySCF 2.15.1, in Gaussian basis sets with density fitting. Elements beyond Kr have scalar-relativistic core potentials, and lighter ones no relativity.", "search": "The learned potential OrbMol-v2 searched each molecule's shapes, conformers and spins. It sought the path from random guesses with the bonds half made, and by drawing the free molecules together, and followed each saddle down on both sides. Isomers of one complex are taken to interconvert freely.", "structures": "The lowest few forms of each molecule and the lowest path's saddles were relaxed in ωB97X-D3(BJ), in def2-TZVP with def2-SVP on C and H. So were that path's intermediates, and the reactants' complex and the deepest one where the potential binds them by over 34 kJ/mol, in one whole spin. That functional also gave the harmonic vibrations (by finite differences), the dipoles, the Mayer bond orders and the Hirshfeld charges, whose free atoms are spherical, spin-restricted Hartree–Fock ones.", "energies": "Single points on those structures in def2-TZVPD, with no counterpoise correction. ωB97M-V is the main method, and each molecule has the spin that is lowest in it. Open shells are unrestricted, and so is a singlet saddle, pair's complex or molecule with a partly filled d shell, where ωB97X-D3(BJ) finds that lower. Those states were tested for stability only in that functional, from which the others start. The d⁰ molecules of Cr, Ru and Os were tested too, unless a doubt says otherwise, but are taken as open shells only where all four functionals prefer that by 8 kJ/mol or more, since exact exchange favours it. Other singlet molecules are restricted and untested. r²SCAN has no exact exchange, and usually puts barriers too low. Spin–orbit coupling is left out, but for the levels of free O, OH and halogen atoms, which are from separate first-order PBE0 runs in our DFT code.", "thermal_terms": "Ideal gases at 1 bar, of rigid rotors with unscaled harmonic vibrations, each in one conformer. The entropy of modes under about 100 cm⁻¹ is damped by Grimme's formula. All the methods share these terms.", "rates": "Transition-state theory from the free reactants over each saddle, with Eckart's tunnelling. That is in series with their meeting, as hard spheres 5 Å across, and with the products' parting, by detailed balance with such a meeting (or for a single product, with its falling apart at kT/h). They're forward rates, in the limit of high pressure, with any complex in a steady state. An error of 10 kJ/mol changes one eightfold at 300 °C. The shared entropies' error can be tenfold too, and isn't in the spread."}, "known_errors": ["Against measurements on small molecules, ωB97M-V missed three of our five marks. Its reaction enthalpies are off by 7 kJ/mol on average (8%) in 27 cases with no transition metal, which passed, and by 20 (24%) in 14 with one, which missed. Its 16 rates of abstraction are off threefold on average, which passed. Its 12 other rates are off twentyfold, and their changes between like cases by 106%, which missed. The worst are its only two of transition metals: Ti(NMe2)4 with NH3 is ten million times too slow, for no known reason, and Fe(CO)4 with H2, which changes spin, 20,000 times too fast. Its 20 activation energies are off by 7 kJ/mol (42%), which missed. In that order CCSD(T), which lacks that Ti case, is off by 6%, 16%, elevenfold, eightfold and 21%. Four more cases have no calculated rate. Nearly all the rates are of silanes and germanes, and none is of Mo, W, Ru, Rh or Ir, nor of an exchange between centres, a silylation, an addition to an oxo or a transfer of O.", "In 47 random cases with a rate, most of them small, a separate search from other random starts gave one over ten times higher in 1 (2%), by 300,000 times, and over ten times lower in 2.", "DFT refines only the potential's lowest saddle for a stage, unless that fails. "], "molecules": {"Ir(EtCp)(cod)": {"spin": "singlet", "reacting_bonds": ["C–H 1.10 Å, order 0.97"], "charges_e": ["Ir +0.19", "C -0.12"], "dipole_D": 1.19, "symmetry_number": 1}, "CH3": {"spin": "doublet", "dipole_D": 0.0, "symmetry_number": 6}, "Ir(cyclo[C(CH2CH2)CHCHCHCH])(cod)": {"spin": "doublet", "charges_e": ["Ir +0.19"], "dipole_D": 1.15, "symmetry_number": 1}, "CH4": {"spin": "singlet", "reacting_bonds": ["C–H 1.10 Å, order 1.00"], "dipole_D": 0.0, "symmetry_number": 12}}, "reaction_enthalpy_at_298_K_kJ_mol": {"ωB97M-V": -15.3, "PW6B95-D3(BJ)": -18.6, "PBE0-D3(BJ)": -17.4, "r²SCAN-D4": -17.6, "range": "3.3 kJ/mol, 19% of their mean size", "signs": "agree"}, "of_which_zero_point_kJ_mol": 0.3, "reaction_entropy_at_298_K_J_mol_K": -1.2, "ωB97M-V_reaction_free_energy_at_1_bar_kJ_mol": {"100 °C": -14.9, "200 °C": -14.9, "300 °C": -14.8, "400 °C": -14.7}, "paths": [{"whole_spin": "doublet", "tries": 224, "path": "The lowest found. A lower one may exist.", "stages": [{"saddle_between": "the reactants' complex and the products' complex, by descents on the potential, whose saddle is like this one", "imaginary_mode_cm-1": "1847i", "enthalpy_over_the_free_reactants_at_298_K_kJ_mol": {"ωB97M-V": 53.3, "PW6B95-D3(BJ)": 43.5, "PBE0-D3(BJ)": 39.1, "r²SCAN-D4": 40.2, "range": "14.2 kJ/mol, 32% of their mean size", "signs": "agree"}, "of_which_zero_point_kJ_mol": -3.0, "entropy_at_298_K_J_mol_K": -144.2, "parting": ["C–H 1.33 Å, order 0.53"], "forming": ["C–H 1.37 Å, order 0.54"], "charge_on_the_first_reactants_atoms_e": 0.03, "spin_on_them": 0.51, "structure_Å": "Ir 0.00 0.00 0.00; C 2.18 -2.86 -0.72; H 2.57 -3.84 -1.03; H 1.43 -2.47 -1.42; H 3.22 -2.06 -0.93; C 1.74 -2.81 0.73; H 2.57 -3.14 1.38; H 0.93 -3.55 0.88; C 1.24 -1.47 1.20; C 1.93 -0.23 1.17; H 2.92 -0.06 0.75; C 1.11 0.78 1.80; H 1.39 1.82 1.93; C -0.09 0.16 2.24; H -0.90 0.64 2.78; C -0.03 -1.22 1.82; H -0.79 -1.97 2.02; C -1.05 -1.13 -1.42; H -1.05 -2.20 -1.15; C -1.96 -0.31 -0.66; H -2.56 -0.83 0.10; C -2.63 0.94 -1.21; H -3.12 1.45 -0.37; H -3.42 0.68 -1.93; C -1.60 1.90 -1.83; H -1.93 2.94 -1.71; H -1.52 1.74 -2.92; C -0.22 1.73 -1.19; H 0.15 2.62 -0.67; C 0.78 0.86 -1.75; H 1.82 1.18 -1.61; C 0.56 0.01 -2.99; H 1.44 -0.65 -3.09; H 0.55 0.64 -3.90; C -0.71 -0.84 -2.88; H -1.56 -0.36 -3.37; H -0.56 -1.80 -3.42; C 4.31 -1.28 -1.22; H 3.89 -0.33 -1.55; H 4.83 -1.82 -2.02; H 4.89 -1.21 -0.30"}], "lowest_complexes_found": [{"what": "the reactants' complex", "enthalpy_over_the_free_reactants_at_298_K_kJ_mol": {"ωB97M-V": -2.1, "PW6B95-D3(BJ)": -2.6, "PBE0-D3(BJ)": -2.8, "r²SCAN-D4": -1.0, "range": "1.8 kJ/mol, of values near zero", "signs": "too near zero to tell"}, "entropy_at_298_K_J_mol_K": -96.4, "parting": ["C–H 1.10 Å, order 0.97"], "forming": ["C–H 5.72 Å, order 0.00"], "charge_on_the_first_reactants_atoms_e": -0.02, "spin_on_them": 0.03}]}], "rates": {"°C": [100, 200, 300, 400], "log10_rate_constant_cm3_per_molecule_and_s": {"ωB97M-V": [-20.3, -19.1, -18.1, -17.4], "PW6B95-D3(BJ)": [-19.0, -18.0, -17.3, -16.7], "PBE0-D3(BJ)": [-18.4, -17.5, -16.9, -16.3], "r²SCAN-D4": [-18.5, -17.6, -17.0, -16.4], "range": [1.9, 1.6, 1.2, 1.1]}, "ωB97M-V_log10_chance_per_collision": [-11.0, -9.9, -9.0, -8.3], "ωB97M-V_limited_at_300_°C_by": "a saddle", "ωB97M-V_tunnelling_factor_at_the_highest_saddle": [15.0, 4.6, 2.7, 2.1]}, "run_times": ["search over shapes, conformers and spins, with the learned potential OrbMol-v2, 2 runs (36 to 37 atoms): 278 to 293 s each on 16 vCPUs (AMD EPYC).", "ωB97X-D3(BJ) relaxations and vibrations, and single points in four functionals, in PySCF, 2 runs (36 to 37 atoms): 11,325 to 11,503 s each on 16 vCPUs (AMD EPYC).", "search over shapes, conformers and spins, with the learned potential OrbMol-v2, 2 runs (4 to 5 atoms): 9 to 13 s each on 4 vCPUs (AMD EPYC, Intel Xeon).", "ωB97X-D3(BJ) relaxations and vibrations, and single points in four functionals, in PySCF, 2 runs (4 to 5 atoms): 15 to 17 s each on 4 vCPUs (AMD EPYC).", "search for a reaction's path, with the learned potential OrbMol-v2, 2 runs (41 atoms): 978 to 2,369 s each on 16 vCPUs (AMD EPYC, Intel Xeon).", "ωB97X-D3(BJ) saddle search and vibrations, and single points in four functionals, in PySCF (41 atoms): 13,136 s on 16 vCPUs (AMD EPYC).", "ωB97X-D3(BJ) relaxation of a complex, its vibrations, and single points in four functionals, in PySCF (41 atoms): 19,954 s on 16 vCPUs (Intel Xeon)."]}